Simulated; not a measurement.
{"series": "Paramagnetic defects on a site of O in α-quartz SiO₂, at the charge 0", "what_changes": "what is there (a small v is a vacancy)", "about": "These values are gathered from the members' own records, and the series may have further members that aren't given here. A pair of members is compared in the methods that have both. The methods disagree on it if two put it in opposite orders, each by more than any stated margin, and it's otherwise too close to tell if one is within that margin. Signs are counted likewise. A percentage is null where the mean size is within the margin. Agreement between methods doesn't show that they're right.", "quantities": [{"quantity": "the principal hyperfine coupling of ¹⁷O, for the shell and along the axis where it's largest in HSE06, in MHz", "methods_and_checks": ["These are calculated by DFT in VASP, in HSE06, a dielectric-dependent PBE0, r²SCAN and PBEsol, all at HSE06's static structure, with no spin–orbit coupling. Even in the hybrids, a small isotropic part can be off by tens of per cent or more for that reason, as each record's tests on radicals show. Each cell has one k-point. For the same spin density a coupling goes as 1/S. Against measured couplings, HSE06's median error in size was 7% for nuclei other than transition-metal guests' own, which passed our check, and 39% for those, which missed it: d³ and d⁵ ions were too small, and the d⁷ and d⁸ ions of Co, Ni and Cu too large."], "members": [{"member": "C_O, S = 1", "HSE06": -16.5, "DD-PBE0": -16.3, "r²SCAN": -18.2, "PBEsol": -17.0}, {"member": "N_O, S = 1/2", "HSE06": -21.5, "DD-PBE0": -20.4, "r²SCAN": -25.3, "PBEsol": -24.7}, {"member": "P_O, S = 1/2", "HSE06": -18.7, "DD-PBE0": -18.6, "r²SCAN": -21.3, "PBEsol": -19.4}], "agreement": {"margin": 1.0, "all methods": {"on_each_member's_sign": {"agree": 3, "disagree": 0}, "on_each_pair's_order": {"agree": 3, "disagree": 0}}, "DD-PBE0 against HSE06": {"on_each_member's_sign": {"agree": 3, "disagree": 0}, "on_each_pair's_order": {"agree": 3, "disagree": 0}, "mean_difference": 0.467, "mean_absolute_difference_as_percent_of_the_mean_size": 2.5, "mean_absolute_difference_in_changes_between_members_as_percent_of_their_mean_size": 20.0}, "r²SCAN against HSE06": {"on_each_member's_sign": {"agree": 3, "disagree": 0}, "on_each_pair's_order": {"agree": 3, "disagree": 0}, "mean_difference": -2.7, "mean_absolute_difference_as_percent_of_the_mean_size": 14.3, "mean_absolute_difference_in_changes_between_members_as_percent_of_their_mean_size": 42.0}, "PBEsol against HSE06": {"on_each_member's_sign": {"agree": 3, "disagree": 0}, "on_each_pair's_order": {"agree": 3, "disagree": 0}, "mean_difference": -1.47, "mean_absolute_difference_as_percent_of_the_mean_size": 7.8, "mean_absolute_difference_in_changes_between_members_as_percent_of_their_mean_size": 54.0}}}, {"quantity": "the principal hyperfine coupling of ²⁹Si, for the shell and along the axis where it's largest in HSE06, in MHz", "methods_and_checks": ["These are calculated by DFT in VASP, in HSE06, a dielectric-dependent PBE0, r²SCAN and PBEsol, all at HSE06's static structure, with no spin–orbit coupling. Even in the hybrids, a small isotropic part can be off by tens of per cent or more for that reason, as each record's tests on radicals show. Each cell has one k-point. For the same spin density a coupling goes as 1/S. Against measured couplings, HSE06's median error in size was 7% for nuclei other than transition-metal guests' own, which passed our check, and 39% for those, which missed it: d³ and d⁵ ions were too small, and the d⁷ and d⁸ ions of Co, Ni and Cu too large."], "members": [{"member": "C_O, S = 1", "HSE06": 34.6, "DD-PBE0": 38.7, "r²SCAN": 40.5, "PBEsol": 29.7}, {"member": "N_O, S = 1/2", "HSE06": 39.9, "DD-PBE0": 42.9, "r²SCAN": 42.4, "PBEsol": 36.4}, {"member": "P_O, S = 1/2", "HSE06": 34.1, "DD-PBE0": 35.8, "r²SCAN": 33.2, "PBEsol": 31.2}], "agreement": {"margin": 1.0, "all methods": {"on_each_member's_sign": {"agree": 3, "disagree": 0}, "on_each_pair's_order": {"agree": 2, "disagree": 1}}, "DD-PBE0 against HSE06": {"on_each_member's_sign": {"agree": 3, "disagree": 0}, "on_each_pair's_order": {"agree": 2, "disagree": 0, "too_close_to_tell": 1}, "mean_difference": 2.93, "mean_absolute_difference_as_percent_of_the_mean_size": 8.1, "mean_absolute_difference_in_changes_between_members_as_percent_of_their_mean_size": 41.4}, "r²SCAN against HSE06": {"on_each_member's_sign": {"agree": 3, "disagree": 0}, "on_each_pair's_order": {"agree": 2, "disagree": 0, "too_close_to_tell": 1}, "mean_difference": 2.5, "mean_absolute_difference_as_percent_of_the_mean_size": 8.6, "mean_absolute_difference_in_changes_between_members_as_percent_of_their_mean_size": 117.2}, "PBEsol against HSE06": {"on_each_member's_sign": {"agree": 3, "disagree": 0}, "on_each_pair's_order": {"agree": 2, "disagree": 0, "too_close_to_tell": 1}, "mean_difference": -3.77, "mean_absolute_difference_as_percent_of_the_mean_size": 10.4, "mean_absolute_difference_in_changes_between_members_as_percent_of_their_mean_size": 34.5}}}]}